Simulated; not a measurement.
{"material": "Pnnm FeSe₂(010) on I4/mmm Li₂CN₂(101)", "family": "junctions of semiconductors and insulators", "design": {"substrate": "Li2CN2", "film": "FeSe2", "fit": 1}, "method": "One abrupt interface between two stoichiometric slabs in vacuum, at 0 K, with the film strained to the substrate. Indices are on the axes of each space group's standard setting. Each crystal was relaxed beforehand in r²SCAN+rVV10 in VASP. The learned potential PET-MAD ranked its faces and endings, and with D3 chose the arrangement, and but for magnetic metals and some other magnets set the film's thinning and inner displacements and each slab's far face, which DFT holds as they are. r²SCAN+rVV10 in our DFT code (PAW, 480 eV, dipole correction) relaxed up to 6 Å on each side of the interface, and the same atoms of each slab alone, for up to three pairs of endings. The values are those of the pair with the highest work of separation less the cost of its two cuts, which is the potential's less what the bare slabs gain in DFT. Band edges are those of the unstrained bulk crystals in HSE06, plus any spin–orbit shift, lined up by the atoms' potentials in each slab's middle, and followed to the interface along any field there. The spin–orbit shifts of FeSe₂ are from r²SCAN in VASP.", "check_against_measurements": {"summary": "The valence offsets were compared with published measurements on 103 pairs, whatever face was measured, and the conduction offsets on 40, many of them derived from measured gaps. They were 0.91 and 0.93 eV off (root mean square). Half of the valence offsets were within 0.38 eV, but 19 missed by over 1 eV, and the worst by 3.9 eV. Sorted afterwards, those with a face that is said to be made neutral by a partly filled plane, or with a warning of a field, did no better than predicting no change, and those with a gap of over 6 eV were about 1.2 eV off. The work and the dipole are unchecked. About a fifth of the library was added after this comparison: most of its magnets, ordered alloys and semimetals, every crystal of over 24 atoms, and those with Pr, Nd or a noble gas.", "properties": {"valence offset": {"bar": "missed, with a mean error in a change of 0.92 eV, against a bar of 0.35 and 1.76 for predicting no change", "least_change_taken_as_resolved": "0.95 eV"}, "conduction offset": {"bar": "missed, with a mean error in a change of 0.70 eV, against a bar of 0.35 and 1.42 for predicting no change", "least_change_taken_as_resolved": "0.95 eV"}}}, "known_limit": "Our DFT code often warns that a k-mesh, which is shifted off Γ, lacks the crystal's symmetry. For 107 bulk crystals with that warning, the HSE06 gaps were within 0.1 eV of VASP's. Its effect on the slabs is untested.", "warnings": ["Nothing tests how far the two crystals would react in time, or whether this interface could be grown. Other faces, endings or oxygen contents can give very different values."], "caution": "Some of these results are doubtful; see the notes after them.", "substrate": {"formula": "Li2CN2", "space_group": "I4/mmm", "lattice_lengths_A": [3.635, 3.635, 8.727], "face": "(101)", "cells_in_the_ending": 1, "outer_planes_before_relaxing": "Li, N at 0.4 Å, C at 0.8 Å, N at 1.3 Å", "on_the_relaxed_bare_face": "each element's outermost atom lies at a depth of 0.0 Å for Li, 0.3 Å for N and 0.7 Å for C", "hse06_gap_eV": 4.92, "r2scan_rvv10_gap_without_spin_orbit_coupling_eV": 3.94, "spin_orbit_coupling_included": false, "bare_ionisation_energy_eV": 5.17, "bare_electron_affinity_eV": 0.25}, "film": {"formula": "FeSe2", "space_group": "Pnnm", "lattice_lengths_A": [4.77, 5.745, 3.572], "face": "(010)", "cells_in_the_ending": 1, "outer_planes_before_relaxing": "Se, Fe at 0.8 Å, Se at 1.5 Å, Se at 2.9 Å", "on_the_relaxed_bare_face": "each element's outermost atom lies at a depth of 0.0 Å for Se and 0.9 Å for Fe", "note": "The lattice lengths are the unstrained crystal's, and the bare levels the strained film's.", "hse06_gap_eV": 1.55, "r2scan_rvv10_gap_without_spin_orbit_coupling_eV": 0.79, "spin_orbit_coupling_included": true, "bare_ionisation_energy_eV": 5.51, "bare_electron_affinity_eV": 3.96}, "fit": "2 cells of FeSe₂(010) on 2 of Li₂CN₂(101), with [001] along [010], in 34.4 Å² and 108 atoms; the film is strained by +1.8% and −0.9% in the plane and +0.1% along its normal", "values": {"valence_offset_eV": 1.3, "conduction_offset_eV": -2.07, "work_of_separation_J_per_m2": 0.52, "shortest_distance_across_A": 2.39, "interface_dipole_eV": 1.64, "alignment": "straddling (type I), with the lower conduction edge in FeSe₂ and the higher valence edge in FeSe₂"}, "standard_errors": {}, "definitions": {"valence_offset_eV": "The film's valence edge less the substrate's.", "conduction_offset_eV": "The film's conduction edge less the substrate's.", "work_of_separation_J_per_m2": "The energy to part the interface into two relaxed slabs, with the film still strained.", "shortest_distance_across_A": "The shortest distance between an atom of the substrate and one of the film.", "interface_dipole_eV": "How far joining raises the film's levels against the substrate's, from where a common vacuum level puts them."}, "search": ["the learned potential PET-MAD, with D3's dispersion, relaxed 32 placings, and has a work of separation of 0.57 J/m² for this one", "Li₂CN₂ ends, before relaxing and in one cell of its face, in Li, N at 0.4 Å, C at 0.8 Å, N at 1.3 Å", "FeSe₂ ends, before relaxing and in one cell of its face, in Se, Fe at 0.8 Å, Se at 1.5 Å, Se at 2.9 Å"], "other_endings": [], "bonding": "shortest distance across 2.39 Å (Fe–N, the film's atom first); contacts within 1.17 times their covalent radii and 0.7 Å of both atoms' shortest: Se–Li 2.9 per nm² at 2.51 Å", "structure": {"cell_A": [[3.635, 0.0, 0.0], [0.0, 9.454, 0.0], [0.0, 0.0, 56.0]], "symbols": "Li N C N Li Li N C N Li Li N C N Li Li N C N Li Li N C N Li Li N C N Li Li N C N Li Li N C N Li Li N C N Li Li N C N Li Li N C N Li Li N C N Li Se Fe Se Se Fe Se Se Fe Se Se Fe Se Se Fe Se Se Fe Se Se Fe Se Se Fe Se Se Fe Se Se Fe Se Se Fe Se Se Fe Se Se Fe Se Se Fe Se Se Fe Se Se Fe Se", "substrate_atoms": 60, "positions_from_the_learned_potential_A": [[1.82, 4.28, 7.11], [0.0, 3.52, 7.4], [0.0, 2.38, 7.82], [0.0, 1.23, 8.26], [1.82, 0.4, 8.66], [3.63, 1.14, 10.32], [1.82, 0.27, 10.71], [3.63, 3.86, 11.17], [0.0, 2.73, 11.63], [1.82, 1.85, 12.0], [0.0, 2.55, 13.68], [1.82, 1.67, 14.04], [1.82, 0.53, 14.52], [0.0, 4.12, 14.99], [1.82, 3.25, 15.35], [0.0, 3.94, 17.03], [1.82, 3.07, 17.4], [1.82, 1.93, 17.87], [1.82, 0.8, 18.34], [1.82, 4.64, 18.71], [1.82, 0.62, 20.39], [1.82, 4.45, 20.77], [1.82, 3.31, 21.24], [1.82, 2.18, 21.7], [0.0, 1.29, 22.08], [1.82, 1.95, 23.74], [0.0, 1.05, 24.14], [3.64, 0.03, 24.81], [1.82, 3.67, 24.74], [0.0, 2.87, 25.26], [0.0, 9.0, 7.11], [1.82, 8.25, 7.4], [1.82, 7.11, 7.82], [1.82, 5.96, 8.26], [0.0, 5.13, 8.66], [1.81, 5.87, 10.32], [3.63, 5.0, 10.71], [1.82, 8.59, 11.17], [1.82, 7.45, 11.63], [0.0, 6.58, 12.0], [1.82, 7.27, 13.68], [0.0, 6.4, 14.04], [0.0, 5.26, 14.52], [1.82, 8.85, 14.99], [0.0, 7.97, 15.35], [1.82, 8.67, 17.03], [0.0, 7.79, 17.4], [0.0, 6.66, 17.87], [0.0, 5.52, 18.34], [0.0, 9.37, 18.71], [0.0, 5.34, 20.39], [0.0, 9.21, 20.73], [0.0, 8.07, 21.2], [0.0, 6.94, 21.67], [1.82, 6.09, 22.04], [3.63, 6.85, 23.77], [1.82, 6.03, 24.06], [1.82, 4.84, 24.39], [0.0, 8.45, 25.5], [1.82, 7.48, 25.56], [3.63, 8.14, 48.89], [1.81, 6.89, 48.01], [3.63, 5.45, 47.43], [1.81, 7.82, 46.0], [3.63, 4.43, 45.25], [1.81, 5.78, 44.5], [3.63, 8.15, 43.13], [1.81, 6.79, 42.38], [3.63, 5.44, 41.63], [1.81, 7.8, 40.26], [3.63, 4.43, 39.5], [1.82, 5.78, 38.76], [3.63, 8.15, 37.38], [1.81, 6.79, 36.63], [3.63, 5.44, 35.88], [1.81, 7.8, 34.5], [3.63, 4.43, 33.75], [1.82, 5.78, 33.0], [3.63, 8.15, 31.62], [1.81, 6.8, 30.89], [3.63, 5.46, 30.18], [1.81, 7.83, 28.68], [3.63, 4.51, 28.18], [1.81, 5.75, 27.34], [3.63, 3.41, 48.89], [1.81, 2.16, 48.01], [3.63, 0.73, 47.43], [1.81, 3.1, 46.0], [3.63, 9.16, 45.25], [1.81, 1.06, 44.5], [3.63, 3.42, 43.13], [1.81, 2.06, 42.38], [3.63, 0.71, 41.63], [1.81, 3.07, 40.26], [3.63, 9.15, 39.5], [1.82, 1.06, 38.76], [3.63, 3.42, 37.38], [1.81, 2.06, 36.63], [3.63, 0.71, 35.88], [1.81, 3.07, 34.5], [3.63, 9.15, 33.75], [1.82, 1.06, 33.0], [3.63, 3.4, 31.64], [1.81, 2.05, 30.88], [3.63, 0.71, 30.1], [1.81, 3.1, 28.75], [3.63, 9.24, 27.98], [1.81, 1.16, 27.22]], "relaxed_positions_A": [[1.82, 4.28, 7.11], [0.0, 3.52, 7.4], [0.0, 2.38, 7.82], [0.0, 1.23, 8.26], [1.82, 0.4, 8.66], [3.63, 1.14, 10.32], [1.82, 0.27, 10.71], [3.63, 3.86, 11.17], [0.0, 2.73, 11.63], [1.82, 1.85, 12.0], [0.0, 2.55, 13.68], [1.82, 1.67, 14.04], [1.82, 0.53, 14.52], [0.0, 4.12, 14.99], [1.82, 3.25, 15.35], [0.0, 3.94, 17.03], [1.82, 3.07, 17.4], [1.82, 1.93, 17.87], [1.82, 0.8, 18.34], [1.82, 4.64, 18.71], [1.82, 0.62, 20.39], [1.82, 4.46, 20.77], [1.82, 3.32, 21.24], [1.82, 2.18, 21.7], [0.0, 1.3, 22.07], [1.82, 1.94, 23.72], [0.0, 1.03, 24.13], [3.63, 0.06, 24.87], [1.82, 3.69, 24.7], [0.0, 2.89, 25.22], [0.0, 9.0, 7.11], [1.82, 8.25, 7.4], [1.82, 7.11, 7.82], [1.82, 5.96, 8.26], [0.0, 5.13, 8.66], [1.81, 5.87, 10.32], [3.63, 5.0, 10.71], [1.82, 8.59, 11.17], [1.82, 7.45, 11.63], [0.0, 6.58, 12.0], [1.82, 7.27, 13.68], [0.0, 6.4, 14.04], [0.0, 5.26, 14.52], [1.82, 8.85, 14.99], [0.0, 7.97, 15.35], [1.82, 8.67, 17.03], [0.0, 7.79, 17.4], [0.0, 6.66, 17.87], [0.0, 5.52, 18.34], [0.0, 9.37, 18.71], [0.0, 5.34, 20.39], [0.0, 9.21, 20.74], [-0.0, 8.07, 21.21], [-0.0, 6.94, 21.68], [1.82, 6.08, 22.04], [3.63, 6.86, 23.76], [1.82, 6.07, 24.08], [1.82, 4.88, 24.38], [-0.0, 8.54, 25.64], [1.82, 7.56, 25.63], [3.62, 8.14, 48.87], [1.81, 6.88, 47.99], [3.63, 5.45, 47.4], [1.81, 7.82, 45.97], [3.63, 4.42, 45.22], [1.81, 5.78, 44.48], [3.63, 8.14, 43.11], [1.81, 6.78, 42.36], [3.63, 5.43, 41.6], [1.81, 7.79, 40.23], [3.63, 4.42, 39.48], [1.81, 5.78, 38.73], [3.63, 8.14, 37.36], [1.81, 6.78, 36.61], [3.63, 5.43, 35.85], [1.81, 7.79, 34.48], [3.63, 4.42, 33.73], [1.81, 5.78, 32.98], [3.63, 8.15, 31.6], [1.81, 6.8, 30.86], [3.63, 5.46, 30.16], [1.81, 7.84, 28.65], [3.63, 4.48, 28.15], [1.81, 5.72, 27.33], [3.62, 3.41, 48.87], [1.81, 2.15, 47.99], [3.63, 0.72, 47.4], [1.81, 3.09, 45.97], [3.63, 9.15, 45.22], [1.81, 1.05, 44.48], [3.63, 3.42, 43.11], [1.81, 2.06, 42.36], [3.63, 0.7, 41.6], [1.81, 3.06, 40.23], [3.63, 9.15, 39.48], [1.81, 1.05, 38.73], [3.63, 3.42, 37.36], [1.81, 2.06, 36.61], [3.63, 0.7, 35.85], [1.81, 3.06, 34.48], [3.63, 9.15, 33.73], [1.81, 1.05, 32.98], [3.63, 3.39, 31.62], [1.81, 2.05, 30.86], [3.63, 0.71, 30.08], [1.81, 3.08, 28.76], [3.63, 9.23, 27.93], [1.81, 1.17, 27.21]], "largest_force_eV_per_A": 0.074}, "notes_on_the_results": {"warnings": ["The comparison with measurements had no search of the whole zone, and took every spin–orbit shift from r²SCAN, so it doesn't test how the edges of FeSe₂ are found here."]}, "run_times": ["structure search with the learned potential PET-MAD and D3 (108 atoms): 217 s on 16 vCPUs (AMD EPYC).", "r²SCAN+rVV10 potentials and edges of a bulk crystal in our DFT code, 2 runs (5 to 6 atoms): 3 to 6 s each on 16 vCPUs (AMD EPYC).", "HSE06 band edges of a bulk crystal in our DFT code, 2 runs (5 to 6 atoms): 5 to 12 s each on 16 vCPUs (AMD EPYC).", "r²SCAN+rVV10 relaxation of a slab in our DFT code, 3 runs (48 to 108 atoms): 37 to 1,560 s each on 16 vCPUs (Intel Xeon).", "r²SCAN+rVV10 single point of a slab in our DFT code, 3 runs (48 to 108 atoms): 20 to 133 s each on 16 vCPUs (Intel Xeon).", "HSE06 band edges of Li₂CN₂, at listed points and over the zone, in our DFT code (5 atoms): 10 s on 16 vCPUs (AMD EPYC).", "HSE06 band edges of FeSe₂, at listed points and over the zone, in our DFT code (6 atoms): 11 s on 16 vCPUs (AMD EPYC)."]}